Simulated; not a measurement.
{"title": "A molecule breaks one of a surface atom's bonds (the etchant: HF; the proton's relay: none; the surface: Ge(110), with one F on each top Ge atom; the site: 1; the bond: to *GeF (a chain bond); the atom's end groups: F; the atom's bonds to the solid: 3)", "sort": "a molecule breaks one of a surface atom's bonds", "series": [{"series": "A molecule breaks one of a surface atom's bonds (the proton's relay: none; the surface: Ge(110), with one F on each top Ge atom; the site: 1; the bond: to *GeF (a chain bond); the atom's end groups: F; the atom's bonds to the solid: 3)", "what_changes": "the etchant", "here": "HF"}, {"series": "A molecule breaks one of a surface atom's bonds (the etchant: HF; the proton's relay: none; the surface: Ge(110), with one F on each top Ge atom; the site: 1; the atom's end groups: F; the atom's bonds to the solid: 3; the kind of bond: one to the solid)", "what_changes": "the bond", "here": "to *GeF (a chain bond)"}, {"series": "A molecule breaks one of a surface atom's bonds (the etchant: HF; the proton's relay: none; the atom's end groups: F; the atom's bonds to the solid: 3; the kind of bond: one to the solid)", "what_changes": "the surface and its site, and where an atom has unlike bonds the one that breaks", "here": "Ge(110), with one F on each top Ge atom; site 1; (*Ge)(*GeF)₂GeF; bond to *GeF (a chain bond)"}, {"series": "A molecule breaks one of a surface atom's bonds (the etchant: HF; the proton's relay: none; the surface: Ge(110), with one F on each top Ge atom; the site: 1; the atom's end groups at first: F; the kind of bond: one to the solid; the earlier steps' gas: F₂)", "what_changes": "the number of earlier steps on that atom, and where an atom has unlike bonds the one that breaks", "here": "0, (*Ge)(*GeF)₂GeF, bond to *GeF (a chain bond)"}], "method": "The structures were to be converged with r²SCAN+rVV10 on a slab, in VASP 6.6.1, after any search for them with a learned potential.", "no_result": "The search with the potential found no path. Nor did the potential find a product that holds together.", "run_times": ["r²SCAN+rVV10 relaxation in VASP, with the learned potential PET-MAD choosing the steps (84 atoms): 1,266 s on 16 vCPUs (AMD EPYC).", "r²SCAN+rVV10 single point in VASP, after a rough start in RPBE, 2 runs (84 atoms): 346 to 564 s each on 32 vCPUs (Intel Xeon).", "search for the step's paths with the learned potential PET-MAD and D3(BJ) (86 atoms): 2,815 s on 16 vCPUs (Intel Xeon).", "starts for a second search with the learned potential PET-MAD and D3(BJ) (86 atoms): 207 s on 8 vCPUs (AMD EPYC).", "searches for saddles and their ends with a learned potential, and not DFT (86 atoms): 139 s on one shared H100.", "search for the lowest product with the learned potential PET-MAD and D3(BJ) (86 atoms): 198 s on 16 vCPUs (AMD EPYC).", "r²SCAN+rVV10 relaxation in VASP, with the learned potential PET-MAD choosing the steps (84 atoms): 716 s on 32 vCPUs (AMD EPYC).", "r²SCAN+rVV10 relaxation of a molecule in VASP, with the learned potential PET-MAD choosing the steps (2 atoms): 112 s on 8 vCPUs (AMD EPYC).", "r²SCAN+rVV10 single point of a molecule in VASP, after a rough start in RPBE (2 atoms): 94 s on 8 vCPUs (AMD EPYC)."]}